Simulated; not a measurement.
{"formula": "CaPt4Sb2", "space_group": "P4_2/mnm", "property": "orbital make-up of the electronic states", "method": {"name": "r²SCAN, with Löwdin's projections of the states", "program": "our DFT code", "known_error": "In our tests on 61 crystals, our DFT code and VASP agreed within 0.05 eV on a centre and 1 point on a share nine times in ten, but another choice of orbitals often changes a share by 10 to 60% of itself, and typically moves a centre by 0.1 eV, or by 0.3 for an early metal's d and 0.7 for a metal's p."}, "notes": ["Our DFT code projects the states on free atoms' orbitals, made orthogonal by Löwdin's method, and our own script averages over energy, so counts and shares are approximate.", "A shell's centre is the mean energy of the middle 80% of its filled states, over all its element's atoms, and its marks are the means around their 10% and 90% points. Its count includes its share of the bonds, so a formally empty shell has one too.", "Energies are from the Fermi level, and states are counted down to −12 eV, or −17 for Sb 5s and Sb 5p. A shell may have gaps between its marks, so its centre is a mean and needn't be a level. Weight in a distant band can pull a mark far out, and the centre too.", "Densities of states are of both spins, and are converged to about 5%, except beside narrow peaks and in dips. Those at the Fermi level are averaged over about 0.1 eV, so beside a steep edge they take in its tail.", "The rest of the states lies in shells that aren't named, such as most elements' outer s, or in no orbital, as between the atoms. Most metals' empty p shells aren't projected on, so their neighbours' counts and shares take in part of that weight.", "The empty d shell of Ca is projected on for the shares, and not for the counts.", "The d shell of Ca is wide enough to take in part of the neighbours' states, so its weight at the Fermi level can be too high.", "These states are calculated without spin–orbit coupling, which would split Pt 5d and Sb 5p."], "structure": {"cell": {"a": 8.133, "c": 4.155}, "sites": [["Ca", "2a", 0, 0, 0], ["Pt", "8i", 0.1635, 0.5822, 0], ["Sb", "4f", 0.2787, 0.2787, 0]], "relaxed_in": "r²SCAN", "starting_structure": "a guess, made by putting other elements into a known structure and scaling its cell"}, "values": {"filled_shells": {"Pt 5d": {"electrons_per_atom": 9.1, "centre_eV": -3.52, "lower_mark_eV": -5.8, "upper_mark_eV": -1.5}, "Sb 5s": {"electrons_per_atom": 1.6, "centre_eV": -10.72, "lower_mark_eV": -11.9, "upper_mark_eV": -3.4}, "Sb 5p": {"electrons_per_atom": 3.6, "centre_eV": -4.69, "lower_mark_eV": -7.1, "upper_mark_eV": -0.8}}, "states_at_the_fermi_level_per_eV_per_atom": 0.42, "mean_states_per_eV_per_atom_in_ranges_from_the_fermi_level": {"−1.5 to 0 eV": 0.5, "−0.3 to 0 eV": 0.38, "0 to 0.3 eV": 0.52, "0 to 1.5 eV": 0.39}, "shares_at_the_fermi_level_percent": {"Pt 5d": 49, "Sb 5p": 30, "Ca 3d": 10, "Sb 5s": 3, "the rest": 9}, "states_at_the_fermi_level_per_eV_per_atom_of_its_element": {"Ca 3d": 0.31, "Pt 5d": 0.36, "Sb 5s": 0.037, "Sb 5p": 0.44}}, "ground_state": {"method": "r²SCAN", "program": "our DFT code", "energy_above_hull_meV_per_atom": 130, "magnetic_order": "none"}, "notes_on_the_results": {"notes": ["Within 1.5 eV of the Fermi level the density of states, per eV and atom and averaged over about 0.1 eV, is highest (0.64) at −0.45 eV. Within 1.5 eV of the Fermi level it is lowest (0.20) at +1.05 eV."]}, "run_times": {"this_property": ["Our DFT code, r²SCAN single point with density of states, 2 runs (14 atoms, 225 k-points, 1,024-point k-mesh for the density of states): 27 to 39 s each on 16 vCPUs.", "Of these, the runs added for the analysis of the shells (methods run: r²SCAN) used 10 vCPU-minutes.", "Of these, the runs added for the analysis of the Fermi level (methods run: r²SCAN) used 7.2 vCPU-minutes.", "A calculation may also rest on runs that weren't added for it."]}}